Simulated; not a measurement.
{"series": "Adsorption of BCl3 on GaN(0001)", "what_changes": "how the surface is ended", "about": "These values are gathered from the members' own records, and the series may have further members that aren't given here. A pair of members is compared in the methods that have both. The methods disagree on it if two put it in opposite orders, each by more than any stated margin, and it's otherwise too close to tell if one is within that margin. Signs are counted likewise. A percentage is null where the mean size is within the margin. Agreement between methods doesn't show that they're right.", "quantities": [{"quantity": "adsorption energy, in eV", "methods_and_checks": ["Plane-wave PAW DFT, with one adsorbate in a periodic slab's cell. A learned potential proposed the poses, r²SCAN+rVV10 relaxed the best, and the other functionals took its lowest structure, which they relaxed again on metals and left as it was elsewhere, so another form may be lower in them. Each value is for the lowest structure found in which the adsorbate stays whole, counted from the clean slab and the free adsorbate, and is negative for binding. A member that reacted in every start, or in effect in its lowest structure, is missing. Reactions weren't searched for and no barrier was calculated, so a member with no remark on a lower product may be only metastable too. Members can also differ in their cell, as each one's coverage shows, and unlike surfaces in their slab's thickness and in how fully they're ended."], "members": [{"member": "GaN(0001), with three Cl for every four top Ga atoms", "note": "1.0 per nm²; no bond to the surface; its class is unchecked against measurements; its own record has a doubt", "r²SCAN+rVV10": -0.31, "rev-vdW-DF2": -0.28, "RPBE-D3": -0.26, "HSE06-D3": -0.38, "ωB97M-V": -0.36}, {"member": "GaN(0001), with three F for every four top Ga atoms", "note": "1.0 per nm²; B bonded to the surface's F at 1.41 Å, with 4 Ga–F bonds of the slab opened; its class is unchecked against measurements", "r²SCAN+rVV10": -1.96, "rev-vdW-DF2": -1.56, "RPBE-D3": -1.28, "HSE06-D3": -1.94, "ωB97M-V": -1.95}, {"member": "GaN(0001), with H on three in four of the top Ga atoms", "note": "1.0 per nm²; B bonded to the surface's H at 1.25 Å; its class is unchecked against measurements", "r²SCAN+rVV10": -1.81, "rev-vdW-DF2": -1.56, "RPBE-D3": -1.53, "HSE06-D3": -1.93, "ωB97M-V": -1.8}, {"member": "GaN(0001), with NH₂ on three in four of the top Ga atoms and NH₃ on the rest", "note": "1.0 per nm²; B bonded to the surface's N at 1.59 Å, hydrogen-bonded; its class is unchecked against measurements", "r²SCAN+rVV10": -0.99, "rev-vdW-DF2": -0.86, "RPBE-D3": -0.84, "HSE06-D3": -1.12, "ωB97M-V": -0.98}, {"member": "GaN(0001), with OH on three in four of the top Ga atoms and H₂O on the rest", "note": "1.0 per nm²; B bonded to the surface's O at 1.35 Å, hydrogen-bonded, with 1 O–H bond of the slab opened; counted from a metastable form of the clean slab; the search also met a lower product of a reaction, at -1.91 eV in r²SCAN+rVV10; its class is unchecked against measurements", "r²SCAN+rVV10": -1.74, "rev-vdW-DF2": -1.54, "RPBE-D3": -1.16, "HSE06-D3": -1.88, "ωB97M-V": -1.65}], "agreement": {"margin": 0.05, "all methods": {"on_each_member's_sign": {"agree": 5, "disagree": 0}, "on_each_pair's_order": {"agree": 7, "disagree": 1, "too_close_to_tell": 2}}, "rev-vdW-DF2 against r²SCAN+rVV10": {"on_each_member's_sign": {"agree": 5, "disagree": 0}, "on_each_pair's_order": {"agree": 7, "disagree": 0, "too_close_to_tell": 3}, "mean_difference": 0.202, "mean_absolute_difference_as_percent_of_the_mean_size": 14.8, "mean_absolute_difference_in_changes_between_members_as_percent_of_their_mean_size": 20.9}, "RPBE-D3 against r²SCAN+rVV10": {"on_each_member's_sign": {"agree": 5, "disagree": 0}, "on_each_pair's_order": {"agree": 9, "disagree": 1}, "mean_difference": 0.348, "mean_absolute_difference_as_percent_of_the_mean_size": 25.6, "mean_absolute_difference_in_changes_between_members_as_percent_of_their_mean_size": 41.0}, "HSE06-D3 against r²SCAN+rVV10": {"on_each_member's_sign": {"agree": 5, "disagree": 0}, "on_each_pair's_order": {"agree": 8, "disagree": 0, "too_close_to_tell": 2}, "mean_difference": -0.088, "mean_absolute_difference_as_percent_of_the_mean_size": 7.0, "mean_absolute_difference_in_changes_between_members_as_percent_of_their_mean_size": 9.2}, "ωB97M-V against r²SCAN+rVV10": {"on_each_member's_sign": {"agree": 5, "disagree": 0}, "on_each_pair's_order": {"agree": 10, "disagree": 0}, "mean_difference": 0.014, "mean_absolute_difference_as_percent_of_the_mean_size": 2.5, "mean_absolute_difference_in_changes_between_members_as_percent_of_their_mean_size": 6.8}}}]}